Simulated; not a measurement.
{"formula": "NiHf2S4", "space_group": "Cm", "property": "lattice thermal conductivity", "of": {"temperature_K": 300}, "method": {"name": "the phonons' Boltzmann equation with three-phonon, four-phonon and isotope scattering, and wave-like tunnelling between branches, on forces from r²SCAN", "program": "The DFT code, phono3py 4.13 and FourPhonon 1.3, with our own scripts for the force constants", "known_error": "In our test of r²SCAN near 300 K on 44 crystals that are bonded in three dimensions, it lay typically 13% above single crystals' measured values and 50% above polycrystals', and one in ten was off by a factor of 2."}, "notes": ["The crystal is taken as perfectly ordered, and any mixing of its elements on one kind of site, as in a solid solution, would usually lower the conductivity, and greatly if their masses differ widely.", "The conductivity is a mean over directions, for the perfect lattice as it is at 0 K, whether or not that survives to this temperature.", "The force constants were fitted to the forces in 206 randomly displaced supercells, without the long-range forces of Born charges, for which the crystal's gap in r²SCAN is too narrow.", "The strongest bonds set the cubic forces' share, which says little of a loosely held atom.", "The carriers' medians are weighted by the heat that each mode carries, and that of the free path needn't be the product of the other two. These medians follow whichever modes still carry the heat, so more scattering can raise them.", "Branches are counted from the lowest at each wavevector.", "The phonons' mesh has 1,530 wavevectors, and a listed mode's share of the heat is that of all its equivalent wavevectors together. The modes nearest Γ also stand for the longer waves that the mesh misses, so their shares, and those of the lowest frequencies, depend on the mesh.", "Tunnelling between branches is in the conductivity, and is left out of the shares of the heat and of the medians.", "The grains' walls are taken to scatter every phonon. The values by axis within one grain include tunnelling.", "An element's sites are numbered in the order in which the structure lists them.", "Wavevectors q are in the reciprocal axes of the conventional cell.", "The values leave out spin–orbit coupling."], "caution": "The crystal's structure or ground state is in some doubt; see the notes after the results.", "values": {"conductivity_W_per_m_K": 8.9, "conductivity_by_axis_W_per_m_K": {"a": 7.4, "b": 11, "c": 9.2}, "principal_conductivities_W_per_m_K": [6.8, 9.2, 11], "isotopically_pure_conductivity_W_per_m_K": 9.0, "conductivity_in_100_nm_grains_W_per_m_K": 4.3, "conductivity_by_axis_within_one_100_nm_grain_W_per_m_K": {"a": 2.9, "b": 6.0, "c": 4.6}, "frequency_below_which_heat_is_carried_in_100_nm_grains_cm-1": {"50%": 60, "90%": 111}, "percent_of_heat_by_the_lowest_three_branches_in_100_nm_grains": 74, "lattice_thermal_diffusivity_mm2_per_s": 4.6, "isochoric_heat_capacity_MJ_per_m3_K": 1.96, "heat_carriers": {"median_free_path_nm": 110, "median_speed_km_per_s": 2.5, "median_lifetime_ps": 35, "percent_of_heat_capacity_that_carries_half_the_heat": 0.73}, "frequency_below_which_heat_is_carried_cm-1": {"50%": 43, "90%": 97}, "percent_of_heat_by_frequency_cm-1": {"0 to 20": 14, "20 to 40": 31, "40 to 60": 24, "60 to 80": 16, "80 to 100": 6, "100 to 120": 5, "over 120": 4}, "percent_of_heat_by_branch": {"1": 34, "2": 26, "3": 26, "4": 6, "5": 5, "6": 1, "7 to 21": 3}, "modes_that_carry_the_most_heat": [{"branch": 3, "at": "q = (1/5, 1/17, 0)", "equivalent_wavevectors": 4, "frequency_cm-1": 34, "speed_km_per_s": 4.2, "lifetime_ps": 86, "percent_of_heat": 2.1}, {"branch": 2, "at": "q = (1/5, 0, 0)", "equivalent_wavevectors": 2, "frequency_cm-1": 12, "speed_km_per_s": 2.2, "lifetime_ps": 550, "percent_of_heat": 2.1}, {"branch": 3, "at": "q = (1/45, 0, −1/9)", "equivalent_wavevectors": 2, "frequency_cm-1": 30, "speed_km_per_s": 4.6, "lifetime_ps": 100, "percent_of_heat": 2.0}, {"branch": 3, "at": "q = (0, 1/17, 0)", "equivalent_wavevectors": 2, "frequency_cm-1": 28, "speed_km_per_s": 5.0, "lifetime_ps": 100, "percent_of_heat": 1.9}, {"branch": 1, "at": "q = (1/5, 0, 0)", "equivalent_wavevectors": 2, "frequency_cm-1": 12, "speed_km_per_s": 2.1, "lifetime_ps": 460, "percent_of_heat": 1.7}, {"branch": 3, "at": "q = (1/5, 0, 0)", "equivalent_wavevectors": 2, "frequency_cm-1": 25, "speed_km_per_s": 4.2, "lifetime_ps": 110, "percent_of_heat": 1.6}, {"branch": 1, "at": "q = (0, 1/17, 0)", "equivalent_wavevectors": 2, "frequency_cm-1": 9, "speed_km_per_s": 1.9, "lifetime_ps": 530, "percent_of_heat": 1.6}, {"branch": 1, "at": "q = (2/9, 1/17, −1/9)", "equivalent_wavevectors": 4, "frequency_cm-1": 20, "speed_km_per_s": 2.8, "lifetime_ps": 140, "percent_of_heat": 1.6}], "heat_capacity_weighted_anharmonic_linewidth_percent_of_frequency": 1.8, "cubic_forces_at_classical_thermal_displacements_percent_of_harmonic": 17, "four_phonon_percent_of_heat_carrying_phonons_scattering": 4, "tunnelling_percent_of_conductivity": 1}, "structure": {"cell": {"a": 13.202, "b": 3.657, "c": 6.251, "beta": 118.33}, "sites": [["Ni", "2a", 0, 0, 0], ["Hf", "2a", 0.1776, 0, 0.5025], ["Hf", "2a", 0.6718, 0, 0.0093], ["S", "2a", 0.0508, 0, 0.7089], ["S", "2a", 0.3012, 0, 0.2972], ["S", "2a", 0.5464, 0, 0.2173], ["S", "2a", 0.8017, 0, 0.798]], "relaxed_in": "r²SCAN", "starting_structure": "a guess, made by putting other elements into another crystal's structure, and relaxing or resizing it with learned potentials"}, "ground_state": {"method": "r²SCAN", "program": "dft", "energy_above_hull_meV_per_atom": 13, "magnetic_order": "none"}, "notes_on_the_results": {"notes": ["The direction of the lowest principal value lies 2° from the normal to b and c.", "The conductivity would be 4% higher without four-phonon scattering, and 2% lower in the relaxation-time approximation.", "Our own correction for the longest sound waves, which phono3py's mesh samples poorly, gives 13% of the conductivity.", "By the fitted force constants, the lowest optical mode at Γ is 83 cm⁻¹, moving the atoms mostly along a, with 91% of its kinetic energy on Hf (47% on Hf1 and 44% on Hf2); and the lowest mode of the waves that double the cell, at the zone-boundary point q = (1, 0, 0), is 39 cm⁻¹, moving the atoms mostly along c, with 72% of its kinetic energy on Hf (37% on Hf2 and 35% on Hf1) and 20% on S. Under 40 cm⁻¹ the fit can be off by tens of cm⁻¹, and can hide a weak instability. A mode can be low because its atoms are heavy, so these shares needn't show which atom is held most loosely.", "A separate calculation of its harmonic spectrum, by frozen waves, found no imaginary mode at its own wavevectors.", "The remaining notes are on the crystal's structure and ground state.", "In r²SCAN, a gap as narrow as this crystal's is often half the real one, or less."]}, "run_times": {"this_property": ["Drawing of randomly displaced supercells: 2 s on 4 vCPUs (AMD EPYC).", "r²SCAN single point, 210 runs: from 9 s (21 atoms, 48 k-points) to 48 s (35 atoms, 42 k-points) on 16 vCPUs (AMD EPYC), summing to 70 min.", "phono3py and FourPhonon, phonon Boltzmann transport with three-phonon scattering and randomly sampled four-phonon processes, after a fit of force constants to given forces (7 atoms, 1,530 three-phonon q-points): 5.5 min on 16 vCPUs (Intel Xeon).", "Together these used 20 vCPU-hours."]}}